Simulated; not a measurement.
{"title": "Te (adatom) + Ge (top layer) → Te (top layer) + Ge (adatom), on Ge(001)-2×1", "sort": "incorporation of an adatom", "process": "epitaxy on Ge from the vapour, or its doping, pretreatment or contamination", "equation": "Te (adatom) + Ge (top layer) → Te (top layer) + Ge (adatom)", "surface": "Ge(001)-2×1: rows of dimers, eight to a cell. It is clean.", "series": [{"series": "incorporation of an adatom, as the dopant changes (crystal: Ge; face: (001)-2×1; cover: none)", "what_changes": "the dopant", "here": "Te"}, {"series": "incorporation of an adatom, as the crystal changes (dopant: Te; face: (001)-2×1; cover: none)", "what_changes": "the crystal", "here": "Ge"}], "method": {"slab": "The slab has 7 atomic layers, and was built at the bulk's r²SCAN+rVV10 lattice constants. Its lowest two layers are held, as is the underside's ending of H. The top's reconstruction and cover were chosen, and weren't tested against others. For this record DFT relaxed all but the 64 held atoms of the slab's 145 (Ge₁₁₂H₃₂Te), in a periodic cell of 16.00 by 16.00 Å at 90° (2.56 nm²) that is 25 Å high.", "dft": "Plane-wave PAW DFT in our DFT code, with a cutoff of 510 eV (around which the plane waves fade out), the single k-point (0.25, 0.25), Gaussian smearing of 0.02 eV and a dipole correction. Structures were converged on r²SCAN+rVV10's own forces, to 0.03 eV/Å unless a doubt says otherwise, by our optimiser, in which a learned potential only chooses the next point. Each energy is then a single point with a search for lower electronic states, magnetic ones included. The values in HSE06-D3(BJ), rev-vdW-DF2 and RPBE are such single points on r²SCAN+rVV10's structures, and not those methods' own minima or saddles. RPBE has no dispersion term, so can put a state that dispersion binds, as it does a large adsorbed molecule, far too high.", "search": "Where a state's sites or forms were searched, that was done with the potential PET-MAD (PET-MAD-S 1.6, learned from r²SCAN without spin), with D3(BJ) added. DFT relaxed the lowest few, and its lowest is given, passing over any that were seen to have split or swapped atoms. A lower form may exist."}, "known_errors": ["This sort of energy hasn't been checked against measurements.", "On our structures, mostly of non-metals, VASP's single points repeated 133 of r²SCAN+rVV10's barriers to 0.008 eV on average (1% of their mean size), and 159 reaction energies to 0.012 eV (1%). A finer k-mesh moved such values by under 0.01 eV on average (under 1%), and by 0.17 eV at most.", "Energies are electronic ones, extrapolated to no smearing, with no zero-point, thermal or entropy terms and no spin–orbit coupling. They hold for this slab and coverage, and the slab's size wasn't varied for this case."], "values": [{"quantity": "incorporation energy", "definition": "The change in energy as an adatom of Te and one Ge atom of the top layer swap roles, which is negative where that is favoured. Each adatom is in the lowest place that was found near the site, other than those in which it enters the lattice, which can be lower. No path between the two was calculated.", "eV": {"r²SCAN+rVV10": -0.11, "HSE06-D3(BJ)": -0.14, "rev-vdW-DF2": -0.33, "RPBE": -0.21}, "agreement": "The slab's 3 methods with dispersion agree on the sign, and span 0.22 eV, or 200% of r²SCAN+rVV10's value. RPBE, without dispersion, has the same sign as r²SCAN+rVV10."}], "states": {"about": "All of these are r²SCAN+rVV10's, unless a key names another method. An atom's number is its place in the cell, and a bonded neighbour is any atom within about 1.3 times the sum of the covalent radii, which at a saddle can be a mere contact. Bader's charges are left out where their basins were doubtful, and on a slab with covalent bonds between like atoms, where their signs can mislead. Löwdin's are on another scale, and are too positive by the electrons that their orbitals miss, as their mean shows. A slab's gap and edges are those of the whole thin slab at its k-points, surface states and underside included, so they aren't the material's own. Those points omit Γ, so they can overstate even the slab's gap, and serve only to compare states. The dipole is the whole cell's, and is positive where its positive end is on top.", "each": [{"state": "Te as an adatom", "formula": "Ge₁₁₂H₃₂Te", "forms_relaxed_by_dft": 8, "bonded_neighbours_Å": {"Te145": "Ge11 2.58, Ge12 2.63", "Ge11": "Ge27 2.44, Ge23 2.44, Ge12 2.46, Te145 2.58"}, "loewdin_charges_e": {"Te145": -0.04, "Ge11": 0.05, "mean of all atoms": 0.03}, "gap_eV": {"r²SCAN+rVV10": 0.75, "HSE06-D3(BJ)": 1.1}, "band_edges_from_the_vacuum_eV": {"r²SCAN+rVV10": {"highest_filled": -5.21, "lowest_empty": -4.46}, "HSE06-D3(BJ)": {"highest_filled": -5.32, "lowest_empty": -4.22}}, "dipole_e_Å": -0.19, "positions_Å": "Ge11 8.90 8.00 15.14; Ge12 11.36 8.00 15.15; Ge23 8.07 5.96 14.09; Ge27 8.07 10.04 14.09; Te145 10.07 8.00 17.44"}, {"state": "Te in the top layer, and the Ge atom that it displaced as an adatom nearby", "formula": "Ge₁₁₂H₃₂Te", "forms_relaxed_by_dft": 8, "bonded_neighbours_Å": {"Ge145": "Ge3 2.48, Ge31 2.57, Ge15 2.59", "Te11": "Ge27 2.68, Ge23 2.71, Ge12 2.84"}, "loewdin_charges_e": {"Ge145": 0.07, "Te11": 0.17, "mean of all atoms": 0.03}, "gap_eV": {"r²SCAN+rVV10": 0.68, "HSE06-D3(BJ)": 1.02}, "band_edges_from_the_vacuum_eV": {"r²SCAN+rVV10": {"highest_filled": -5.08, "lowest_empty": -4.4}, "HSE06-D3(BJ)": {"highest_filled": -5.17, "lowest_empty": -4.14}}, "dipole_e_Å": -0.13, "positions_Å": "Ge3 8.91 15.88 15.39; Te11 8.55 7.98 15.59; Ge12 11.37 8.01 15.80; Ge15 8.69 12.12 15.52; Ge23 8.12 5.79 14.06; Ge27 8.06 10.15 14.09; Ge31 8.08 13.95 13.84; Ge145 7.33 14.19 16.29"}]}, "run_times": ["relaxations with the learned potential PET-MAD and D3(BJ), 2 runs (145 atoms): 218 to 589 s each on 8 vCPUs (AMD EPYC).", "r²SCAN+rVV10 relaxation in our DFT code, with the learned potential PET-MAD choosing the steps, 16 runs (145 atoms): 118 to 1,113 s each on 16 vCPUs (AMD EPYC, Intel Xeon).", "r²SCAN+rVV10 single point in our DFT code, with a search for lower electronic states, 16 runs (145 atoms): 296 to 581 s each on 16 vCPUs (AMD EPYC, Intel Xeon, Intel Xeon 6975P-C).", "rev-vdW-DF2 single point in our DFT code, with a search for lower electronic states, 2 runs (145 atoms): 179 to 183 s each on 16 vCPUs (AMD EPYC).", "RPBE single point in our DFT code, with a search for lower electronic states, 2 runs (145 atoms): 190 to 269 s each on 16 vCPUs (AMD EPYC).", "HSE06-D3(BJ) single point in our DFT code, with a search for lower electronic states, 2 runs (145 atoms): 34 to 37 s each on one H100."]}